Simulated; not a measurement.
{"series": "Thermal ALD from CoCp(CO)2 and SiH3N(CH3)2", "what_changes": "the film or its face", "about": "These values are gathered from the members' own records, and the series may have further members that aren't given here. A pair of members is compared in the methods that have both. The methods disagree on it if two put it in opposite orders, each by more than any stated margin, and it's otherwise too close to tell if one is within that margin. Signs are counted likewise. A percentage is null where the mean size is within the margin. Agreement between methods doesn't show that they're right.", "quantities": [{"quantity": "the lowest temperature at which the precursor by itself goes on depositing its metal, or a carbide, nitride, oxide or phosphide of it, in K", "methods_and_checks": ["Our own mean-field simulations of thermal ALD on one face of the film, every 25 °C from 50 to 650 °C, with rate constants from plane-wave DFT: rev-vdW-DF2's structures and vibrations, and each functional's single points. Doses are 10 Pa of the precursor for 2 s and 100 Pa of each co-reactant for 10 s. optB88-vdW is close kin to rev-vdW-DF2, and RPBE has no dispersion, which can give a molecule a false barrier to landing. The model has only the film's own surface and buries free carbon only where a quantity says so, so it can miss the decomposition that ends a real window. It assumes that by-products never return, so that an uphill cycle can run, that a dose of Si or B limits itself, and that just one layer of a compound film can react in a cycle, and mixes freely. It also assumes that H and a co-reactant's own species don't crowd the precursor's, though in DFT's layers they do. Many windows rest on that, so a note gives rev-vdW-DF2's value with shared crowding where it differs. Each cycle has its own list of steps, whose choice can change a carbon-bearing precursor's growth hundreds of times, and decide whether there is any. A full layer can jam, since a step's products need their whole size in it, which can give a false lack of growth. Growth can be very sensitive to those sizes: making one residue 7% smaller cut one cycle's a hundredfold, and giving fragments that differ only in H their own sizes, in place of one, moved some onsets by over 200 K, in several functionals alike. Growth counts as the film's where it's near its composition, the precursor doesn't go on depositing with its residues, and no one foreign solid stays favoured, with over one atom a nm² of its foreign elements on the face, through all the doses (in unlimited growth, the precursor's) of the last cycle, or of most of the last ones where they swing. One usually is after some dose, so a real film may be impure. Growth doesn't count as self-limited where a longer dose of the precursor, or of a co-reactant with Al or Zn, was found to raise the deposit steeply, to several layers. All four functionals put every checked deposition from a halide, a carbonyl or RuO4 too far uphill, by about half of its enthalpy's mean size, so a lack of growth, or etching, may be false even where they agree. This model missed our pass mark against published processes (70% of each outcome right, and temperatures within 50 K, better than guessing their median and 75% in order). So did an earlier version, whose cases guided its changes. It ran at its own doses, on flat faces, and is fitted to no case, but wasn't built blind to any. Growth counted, self-limited or not, at any temperature that the paper tried, unless one foreign solid stayed favoured. The figures are rev-vdW-DF2's. Its new cases are too few for a pass. Of 6 processes that grew the metal, it grew it in 3, but all of those are just old cases with one more dose. In 6 that grew an oxide or a nitride, it grew no metal, but nothing else either. For 7 precursors, its temperatures of decomposition were a mean 219 K from the published ones (42% of the absolute temperature; +162 K with its sign), or 120 K (23%; +40 K) if their carbon can become graphite, against 85 K for guessing their median. Many of the published ones are only upper bounds, and one is disputed. On the old cases, which are no test of the changes, it grew the metal in 19 of the 24 that did (RPBE in 4, and rev-vdW-DF2 in 2 if every adsorbate crowds every other), and wrongly in 3 of the 11 that didn't. It was off by 78 K (16%; +58 K) in 18 lowest reported temperatures of growth, against 47 K for guessing, and by 267 K (50%; +255 K) in 8 of decomposition, or 126 K (24%; +37 K) with graphite, against 86 K. Temperatures outside 50 to 650 °C count as those ends, and without graphite 9 of the 15 precursors didn't decompose below 650 °C. Most of the processes that grew the metal burn the ligands of Ru, Rh or Ir, and none confirms the model's growth from a chloride, or of a silicide or an aluminide. The model also missed our pass mark on published processes for Co, Cu, Ni, Pt, W and four nitrides, with no silicide or aluminide among them. They were listed beforehand, but the model was then changed after runs on closely related cycles, and a few weren't calculated. In rev-vdW-DF2 it grew the metal in 13 of 15 that did (7 if every adsorbate crowds every other, and 4 in RPBE), though two of those were only a Cu precursor's own decomposition. The count stayed at 13 until more of nitrogen's steps were added, which made it 14, but that came after these results had been seen, so the gain is no test. It grew the metal in just 2 of 12 more that had been set aside as poorer tests. It grew a conducting nitride in 2 of 10 that did, and only from 450 °C. Of 28 that gave an oxide, another nitride or nothing, it wrongly grew the conductor in 11 (4 with that crowding), and nothing in 14. With O₂ or O₃ as the only co-reactant, all 12 processes of Co, Cu, Ni and W really gave oxides, but it gave the metal in 7. It was off by a mean 122 K (23% of the absolute temperature; +89 K with its sign) in 11 lowest reported temperatures of growth, most of all on the nitrides, against 79 K for guessing their median. In 11 temperatures of decomposition, many only bounds and none on Cu or Ni, it was off by 264 K (51%; +264 K), or 135 K (26%; +84 K) with graphite, against 66 K. Those figures count as 650 °C the 2 that didn't grow below that, and the 7 that didn't decompose (1 with graphite)."], "members": [{"member": "CoSi(100)", "note": "No temperature can be given in r²SCAN+rVV10 and RPBE. With shared crowding, 748 K. Any metal from the precursor by itself grows at this compound face's rates, though it would soon cover the face, so such growth may be false. The precursor's carbon has no sink in the model's main runs, so any that stays shuts the face, and limits the growth by assumption. A lack of deposition by the precursor alone, or a window's upper end, is therefore no sign that it's stable. In the other limit, if its carbon can also become graphite with no barrier, which may be too easy, the precursor alone first goes on depositing at 425 °C in rev-vdW-DF2. Only bare C atoms and chains become graphite, so any other fragments can jam the face, and delay that by over 100 K.", "rev-vdW-DF2": 848.0, "optB88-vdW": 748.0}, {"member": "CoSi₂(110)", "note": "No temperature can be given in rev-vdW-DF2, r²SCAN+rVV10, optB88-vdW and RPBE. As the precursor lands, a ligand already lets go of much of its hold on the metal, so its binding includes that, and its first barriers aren't those of the whole molecule. Whether a search finds such a form is partly chance, and can make similar precursors' binding differ by over 2 eV. The precursor's carbon has no sink in the model's main runs, so any that stays shuts the face, and limits the growth by assumption. A lack of deposition by the precursor alone, or a window's upper end, is therefore no sign that it's stable. In the other limit, if its carbon can also become graphite with no barrier, which may be too easy, the precursor alone first goes on depositing at 450 °C in rev-vdW-DF2. Only bare C atoms and chains become graphite, so any other fragments can jam the face, and delay that by over 100 K."}, {"member": "CoSi₂(111)", "note": "No temperature can be given in RPBE. With shared crowding, 723 K. Any metal from the precursor by itself grows at this compound face's rates, though it would soon cover the face, so such growth may be false. The precursor's carbon has no sink in the model's main runs, so any that stays shuts the face, and limits the growth by assumption. A lack of deposition by the precursor alone, or a window's upper end, is therefore no sign that it's stable. In the other limit, if its carbon can also become graphite with no barrier, which may be too easy, the precursor alone first goes on depositing at 375 °C in rev-vdW-DF2. Only bare C atoms and chains become graphite, so any other fragments can jam the face, and delay that by over 100 K.", "rev-vdW-DF2": 823.0, "r²SCAN+rVV10": 798.0, "optB88-vdW": 848.0}], "agreement": {"margin": 25.0, "all methods": {"on_each_member's_sign": {"agree": 2, "disagree": 0}, "on_each_pair's_order": {"agree": 0, "disagree": 0, "too_close_to_tell": 1}}, "optB88-vdW against rev-vdW-DF2": {"on_each_member's_sign": {"agree": 2, "disagree": 0}, "on_each_pair's_order": {"agree": 0, "disagree": 0, "too_close_to_tell": 1}, "mean_difference": -37.5, "mean_absolute_difference_as_percent_of_the_mean_size": 7.5, "mean_absolute_difference_in_changes_between_members_as_percent_of_their_mean_size": null}}}, {"quantity": "the lowest temperature at which one dose of the precursor by itself leaves a C atom a nm² in broken ligands, in K", "methods_and_checks": ["Our own mean-field simulations of thermal ALD on one face of the film, every 25 °C from 50 to 650 °C, with rate constants from plane-wave DFT: rev-vdW-DF2's structures and vibrations, and each functional's single points. Doses are 10 Pa of the precursor for 2 s and 100 Pa of each co-reactant for 10 s. optB88-vdW is close kin to rev-vdW-DF2, and RPBE has no dispersion, which can give a molecule a false barrier to landing. The model has only the film's own surface and buries free carbon only where a quantity says so, so it can miss the decomposition that ends a real window. It assumes that by-products never return, so that an uphill cycle can run, that a dose of Si or B limits itself, and that just one layer of a compound film can react in a cycle, and mixes freely. It also assumes that H and a co-reactant's own species don't crowd the precursor's, though in DFT's layers they do. Many windows rest on that, so a note gives rev-vdW-DF2's value with shared crowding where it differs. Each cycle has its own list of steps, whose choice can change a carbon-bearing precursor's growth hundreds of times, and decide whether there is any. A full layer can jam, since a step's products need their whole size in it, which can give a false lack of growth. Growth can be very sensitive to those sizes: making one residue 7% smaller cut one cycle's a hundredfold, and giving fragments that differ only in H their own sizes, in place of one, moved some onsets by over 200 K, in several functionals alike. Growth counts as the film's where it's near its composition, the precursor doesn't go on depositing with its residues, and no one foreign solid stays favoured, with over one atom a nm² of its foreign elements on the face, through all the doses (in unlimited growth, the precursor's) of the last cycle, or of most of the last ones where they swing. One usually is after some dose, so a real film may be impure. Growth doesn't count as self-limited where a longer dose of the precursor, or of a co-reactant with Al or Zn, was found to raise the deposit steeply, to several layers. All four functionals put every checked deposition from a halide, a carbonyl or RuO4 too far uphill, by about half of its enthalpy's mean size, so a lack of growth, or etching, may be false even where they agree. This model missed our pass mark against published processes (70% of each outcome right, and temperatures within 50 K, better than guessing their median and 75% in order). So did an earlier version, whose cases guided its changes. It ran at its own doses, on flat faces, and is fitted to no case, but wasn't built blind to any. Growth counted, self-limited or not, at any temperature that the paper tried, unless one foreign solid stayed favoured. The figures are rev-vdW-DF2's. Its new cases are too few for a pass. Of 6 processes that grew the metal, it grew it in 3, but all of those are just old cases with one more dose. In 6 that grew an oxide or a nitride, it grew no metal, but nothing else either. For 7 precursors, its temperatures of decomposition were a mean 219 K from the published ones (42% of the absolute temperature; +162 K with its sign), or 120 K (23%; +40 K) if their carbon can become graphite, against 85 K for guessing their median. Many of the published ones are only upper bounds, and one is disputed. On the old cases, which are no test of the changes, it grew the metal in 19 of the 24 that did (RPBE in 4, and rev-vdW-DF2 in 2 if every adsorbate crowds every other), and wrongly in 3 of the 11 that didn't. It was off by 78 K (16%; +58 K) in 18 lowest reported temperatures of growth, against 47 K for guessing, and by 267 K (50%; +255 K) in 8 of decomposition, or 126 K (24%; +37 K) with graphite, against 86 K. Temperatures outside 50 to 650 °C count as those ends, and without graphite 9 of the 15 precursors didn't decompose below 650 °C. Most of the processes that grew the metal burn the ligands of Ru, Rh or Ir, and none confirms the model's growth from a chloride, or of a silicide or an aluminide. The model also missed our pass mark on published processes for Co, Cu, Ni, Pt, W and four nitrides, with no silicide or aluminide among them. They were listed beforehand, but the model was then changed after runs on closely related cycles, and a few weren't calculated. In rev-vdW-DF2 it grew the metal in 13 of 15 that did (7 if every adsorbate crowds every other, and 4 in RPBE), though two of those were only a Cu precursor's own decomposition. The count stayed at 13 until more of nitrogen's steps were added, which made it 14, but that came after these results had been seen, so the gain is no test. It grew the metal in just 2 of 12 more that had been set aside as poorer tests. It grew a conducting nitride in 2 of 10 that did, and only from 450 °C. Of 28 that gave an oxide, another nitride or nothing, it wrongly grew the conductor in 11 (4 with that crowding), and nothing in 14. With O₂ or O₃ as the only co-reactant, all 12 processes of Co, Cu, Ni and W really gave oxides, but it gave the metal in 7. It was off by a mean 122 K (23% of the absolute temperature; +89 K with its sign) in 11 lowest reported temperatures of growth, most of all on the nitrides, against 79 K for guessing their median. In 11 temperatures of decomposition, many only bounds and none on Cu or Ni, it was off by 264 K (51%; +264 K), or 135 K (26%; +84 K) with graphite, against 66 K. Those figures count as 650 °C the 2 that didn't grow below that, and the 7 that didn't decompose (1 with graphite)."], "members": [{"member": "CoSi(100)", "note": "Perhaps lower in rev-vdW-DF2, r²SCAN+rVV10, optB88-vdW and RPBE. Any metal from the precursor by itself grows at this compound face's rates, though it would soon cover the face, so such growth may be false. The precursor's carbon has no sink in the model's main runs, so any that stays shuts the face, and limits the growth by assumption. A lack of deposition by the precursor alone, or a window's upper end, is therefore no sign that it's stable. In the other limit, if its carbon can also become graphite with no barrier, which may be too easy, the precursor alone first goes on depositing at 425 °C in rev-vdW-DF2. Only bare C atoms and chains become graphite, so any other fragments can jam the face, and delay that by over 100 K.", "rev-vdW-DF2": 323.0, "r²SCAN+rVV10": 323.0, "optB88-vdW": 323.0, "RPBE": 323.0}, {"member": "CoSi₂(110)", "note": "Perhaps lower in rev-vdW-DF2, r²SCAN+rVV10, optB88-vdW and RPBE. As the precursor lands, a ligand already lets go of much of its hold on the metal, so its binding includes that, and its first barriers aren't those of the whole molecule. Whether a search finds such a form is partly chance, and can make similar precursors' binding differ by over 2 eV. The precursor's carbon has no sink in the model's main runs, so any that stays shuts the face, and limits the growth by assumption. A lack of deposition by the precursor alone, or a window's upper end, is therefore no sign that it's stable. In the other limit, if its carbon can also become graphite with no barrier, which may be too easy, the precursor alone first goes on depositing at 450 °C in rev-vdW-DF2. Only bare C atoms and chains become graphite, so any other fragments can jam the face, and delay that by over 100 K.", "rev-vdW-DF2": 323.0, "r²SCAN+rVV10": 323.0, "optB88-vdW": 323.0, "RPBE": 323.0}, {"member": "CoSi₂(111)", "note": "None up to 923 K in RPBE. Perhaps lower in rev-vdW-DF2, r²SCAN+rVV10 and optB88-vdW. Any metal from the precursor by itself grows at this compound face's rates, though it would soon cover the face, so such growth may be false. The precursor's carbon has no sink in the model's main runs, so any that stays shuts the face, and limits the growth by assumption. A lack of deposition by the precursor alone, or a window's upper end, is therefore no sign that it's stable. In the other limit, if its carbon can also become graphite with no barrier, which may be too easy, the precursor alone first goes on depositing at 375 °C in rev-vdW-DF2. Only bare C atoms and chains become graphite, so any other fragments can jam the face, and delay that by over 100 K.", "rev-vdW-DF2": 323.0, "r²SCAN+rVV10": 323.0, "optB88-vdW": 323.0}], "agreement": {"margin": 25.0, "all methods but RPBE": {"on_each_member's_sign": {"agree": 3, "disagree": 0}, "on_each_pair's_order": {"agree": 0, "disagree": 0, "too_close_to_tell": 3}}, "all methods": {"on_each_member's_sign": {"agree": 3, "disagree": 0}, "on_each_pair's_order": {"agree": 0, "disagree": 0, "too_close_to_tell": 3}}, "r²SCAN+rVV10 against rev-vdW-DF2": {"on_each_member's_sign": {"agree": 3, "disagree": 0}, "on_each_pair's_order": {"agree": 0, "disagree": 0, "too_close_to_tell": 3}, "mean_difference": 0.0, "mean_absolute_difference_as_percent_of_the_mean_size": 0.0, "mean_absolute_difference_in_changes_between_members_as_percent_of_their_mean_size": null}, "optB88-vdW against rev-vdW-DF2": {"on_each_member's_sign": {"agree": 3, "disagree": 0}, "on_each_pair's_order": {"agree": 0, "disagree": 0, "too_close_to_tell": 3}, "mean_difference": 0.0, "mean_absolute_difference_as_percent_of_the_mean_size": 0.0, "mean_absolute_difference_in_changes_between_members_as_percent_of_their_mean_size": null}, "RPBE against rev-vdW-DF2": {"on_each_member's_sign": {"agree": 2, "disagree": 0}, "on_each_pair's_order": {"agree": 0, "disagree": 0, "too_close_to_tell": 1}, "mean_difference": 0.0, "mean_absolute_difference_as_percent_of_the_mean_size": 0.0, "mean_absolute_difference_in_changes_between_members_as_percent_of_their_mean_size": null}}}, {"quantity": "the lowest temperature at which the precursor by itself goes on depositing if its carbon can also become graphite with no barrier, in K", "methods_and_checks": ["Our own mean-field simulations of thermal ALD on one face of the film, every 25 °C from 50 to 650 °C, with rate constants from plane-wave DFT: rev-vdW-DF2's structures and vibrations, and each functional's single points. Doses are 10 Pa of the precursor for 2 s and 100 Pa of each co-reactant for 10 s. optB88-vdW is close kin to rev-vdW-DF2, and RPBE has no dispersion, which can give a molecule a false barrier to landing. The model has only the film's own surface and buries free carbon only where a quantity says so, so it can miss the decomposition that ends a real window. It assumes that by-products never return, so that an uphill cycle can run, that a dose of Si or B limits itself, and that just one layer of a compound film can react in a cycle, and mixes freely. It also assumes that H and a co-reactant's own species don't crowd the precursor's, though in DFT's layers they do. Many windows rest on that, so a note gives rev-vdW-DF2's value with shared crowding where it differs. Each cycle has its own list of steps, whose choice can change a carbon-bearing precursor's growth hundreds of times, and decide whether there is any. A full layer can jam, since a step's products need their whole size in it, which can give a false lack of growth. Growth can be very sensitive to those sizes: making one residue 7% smaller cut one cycle's a hundredfold, and giving fragments that differ only in H their own sizes, in place of one, moved some onsets by over 200 K, in several functionals alike. Growth counts as the film's where it's near its composition, the precursor doesn't go on depositing with its residues, and no one foreign solid stays favoured, with over one atom a nm² of its foreign elements on the face, through all the doses (in unlimited growth, the precursor's) of the last cycle, or of most of the last ones where they swing. One usually is after some dose, so a real film may be impure. Growth doesn't count as self-limited where a longer dose of the precursor, or of a co-reactant with Al or Zn, was found to raise the deposit steeply, to several layers. All four functionals put every checked deposition from a halide, a carbonyl or RuO4 too far uphill, by about half of its enthalpy's mean size, so a lack of growth, or etching, may be false even where they agree. This model missed our pass mark against published processes (70% of each outcome right, and temperatures within 50 K, better than guessing their median and 75% in order). So did an earlier version, whose cases guided its changes. It ran at its own doses, on flat faces, and is fitted to no case, but wasn't built blind to any. Growth counted, self-limited or not, at any temperature that the paper tried, unless one foreign solid stayed favoured. The figures are rev-vdW-DF2's. Its new cases are too few for a pass. Of 6 processes that grew the metal, it grew it in 3, but all of those are just old cases with one more dose. In 6 that grew an oxide or a nitride, it grew no metal, but nothing else either. For 7 precursors, its temperatures of decomposition were a mean 219 K from the published ones (42% of the absolute temperature; +162 K with its sign), or 120 K (23%; +40 K) if their carbon can become graphite, against 85 K for guessing their median. Many of the published ones are only upper bounds, and one is disputed. On the old cases, which are no test of the changes, it grew the metal in 19 of the 24 that did (RPBE in 4, and rev-vdW-DF2 in 2 if every adsorbate crowds every other), and wrongly in 3 of the 11 that didn't. It was off by 78 K (16%; +58 K) in 18 lowest reported temperatures of growth, against 47 K for guessing, and by 267 K (50%; +255 K) in 8 of decomposition, or 126 K (24%; +37 K) with graphite, against 86 K. Temperatures outside 50 to 650 °C count as those ends, and without graphite 9 of the 15 precursors didn't decompose below 650 °C. Most of the processes that grew the metal burn the ligands of Ru, Rh or Ir, and none confirms the model's growth from a chloride, or of a silicide or an aluminide. The model also missed our pass mark on published processes for Co, Cu, Ni, Pt, W and four nitrides, with no silicide or aluminide among them. They were listed beforehand, but the model was then changed after runs on closely related cycles, and a few weren't calculated. In rev-vdW-DF2 it grew the metal in 13 of 15 that did (7 if every adsorbate crowds every other, and 4 in RPBE), though two of those were only a Cu precursor's own decomposition. The count stayed at 13 until more of nitrogen's steps were added, which made it 14, but that came after these results had been seen, so the gain is no test. It grew the metal in just 2 of 12 more that had been set aside as poorer tests. It grew a conducting nitride in 2 of 10 that did, and only from 450 °C. Of 28 that gave an oxide, another nitride or nothing, it wrongly grew the conductor in 11 (4 with that crowding), and nothing in 14. With O₂ or O₃ as the only co-reactant, all 12 processes of Co, Cu, Ni and W really gave oxides, but it gave the metal in 7. It was off by a mean 122 K (23% of the absolute temperature; +89 K with its sign) in 11 lowest reported temperatures of growth, most of all on the nitrides, against 79 K for guessing their median. In 11 temperatures of decomposition, many only bounds and none on Cu or Ni, it was off by 264 K (51%; +264 K), or 135 K (26%; +84 K) with graphite, against 66 K. Those figures count as 650 °C the 2 that didn't grow below that, and the 7 that didn't decompose (1 with graphite)."], "members": [{"member": "CoSi(100)", "note": "Any metal from the precursor by itself grows at this compound face's rates, though it would soon cover the face, so such growth may be false. The precursor's carbon has no sink in the model's main runs, so any that stays shuts the face, and limits the growth by assumption. A lack of deposition by the precursor alone, or a window's upper end, is therefore no sign that it's stable. In the other limit, if its carbon can also become graphite with no barrier, which may be too easy, the precursor alone first goes on depositing at 425 °C in rev-vdW-DF2. Only bare C atoms and chains become graphite, so any other fragments can jam the face, and delay that by over 100 K.", "rev-vdW-DF2": 698.0, "r²SCAN+rVV10": 723.0, "optB88-vdW": 673.0, "RPBE": 598.0}, {"member": "CoSi₂(110)", "note": "With shared crowding, 748 K. As the precursor lands, a ligand already lets go of much of its hold on the metal, so its binding includes that, and its first barriers aren't those of the whole molecule. Whether a search finds such a form is partly chance, and can make similar precursors' binding differ by over 2 eV. The precursor's carbon has no sink in the model's main runs, so any that stays shuts the face, and limits the growth by assumption. A lack of deposition by the precursor alone, or a window's upper end, is therefore no sign that it's stable. In the other limit, if its carbon can also become graphite with no barrier, which may be too easy, the precursor alone first goes on depositing at 450 °C in rev-vdW-DF2. Only bare C atoms and chains become graphite, so any other fragments can jam the face, and delay that by over 100 K.", "rev-vdW-DF2": 723.0, "r²SCAN+rVV10": 748.0, "optB88-vdW": 748.0, "RPBE": 898.0}, {"member": "CoSi₂(111)", "note": "No temperature can be given in RPBE. With shared crowding, 673 K. Any metal from the precursor by itself grows at this compound face's rates, though it would soon cover the face, so such growth may be false. The precursor's carbon has no sink in the model's main runs, so any that stays shuts the face, and limits the growth by assumption. A lack of deposition by the precursor alone, or a window's upper end, is therefore no sign that it's stable. In the other limit, if its carbon can also become graphite with no barrier, which may be too easy, the precursor alone first goes on depositing at 375 °C in rev-vdW-DF2. Only bare C atoms and chains become graphite, so any other fragments can jam the face, and delay that by over 100 K.", "rev-vdW-DF2": 648.0, "r²SCAN+rVV10": 623.0, "optB88-vdW": 623.0}], "agreement": {"margin": 25.0, "all methods but RPBE": {"on_each_member's_sign": {"agree": 3, "disagree": 0}, "on_each_pair's_order": {"agree": 2, "disagree": 0, "too_close_to_tell": 1}}, "all methods": {"on_each_member's_sign": {"agree": 3, "disagree": 0}, "on_each_pair's_order": {"agree": 2, "disagree": 0, "too_close_to_tell": 1}}, "r²SCAN+rVV10 against rev-vdW-DF2": {"on_each_member's_sign": {"agree": 3, "disagree": 0}, "on_each_pair's_order": {"agree": 2, "disagree": 0, "too_close_to_tell": 1}, "mean_difference": 8.33, "mean_absolute_difference_as_percent_of_the_mean_size": 3.6, "mean_absolute_difference_in_changes_between_members_as_percent_of_their_mean_size": 66.7}, "optB88-vdW against rev-vdW-DF2": {"on_each_member's_sign": {"agree": 3, "disagree": 0}, "on_each_pair's_order": {"agree": 2, "disagree": 0, "too_close_to_tell": 1}, "mean_difference": -8.33, "mean_absolute_difference_as_percent_of_the_mean_size": 3.6, "mean_absolute_difference_in_changes_between_members_as_percent_of_their_mean_size": 66.7}, "RPBE against rev-vdW-DF2": {"on_each_member's_sign": {"agree": 2, "disagree": 0}, "on_each_pair's_order": {"agree": 0, "disagree": 0, "too_close_to_tell": 1}, "mean_difference": 37.5, "mean_absolute_difference_as_percent_of_the_mean_size": 19.4, "mean_absolute_difference_in_changes_between_members_as_percent_of_their_mean_size": null}}}, {"quantity": "the width of the film's window of self-limited growth up to 400 °C, in K (25 for each temperature in it)", "methods_and_checks": ["Our own mean-field simulations of thermal ALD on one face of the film, every 25 °C from 50 to 650 °C, with rate constants from plane-wave DFT: rev-vdW-DF2's structures and vibrations, and each functional's single points. Doses are 10 Pa of the precursor for 2 s and 100 Pa of each co-reactant for 10 s. optB88-vdW is close kin to rev-vdW-DF2, and RPBE has no dispersion, which can give a molecule a false barrier to landing. The model has only the film's own surface and buries free carbon only where a quantity says so, so it can miss the decomposition that ends a real window. It assumes that by-products never return, so that an uphill cycle can run, that a dose of Si or B limits itself, and that just one layer of a compound film can react in a cycle, and mixes freely. It also assumes that H and a co-reactant's own species don't crowd the precursor's, though in DFT's layers they do. Many windows rest on that, so a note gives rev-vdW-DF2's value with shared crowding where it differs. Each cycle has its own list of steps, whose choice can change a carbon-bearing precursor's growth hundreds of times, and decide whether there is any. A full layer can jam, since a step's products need their whole size in it, which can give a false lack of growth. Growth can be very sensitive to those sizes: making one residue 7% smaller cut one cycle's a hundredfold, and giving fragments that differ only in H their own sizes, in place of one, moved some onsets by over 200 K, in several functionals alike. Growth counts as the film's where it's near its composition, the precursor doesn't go on depositing with its residues, and no one foreign solid stays favoured, with over one atom a nm² of its foreign elements on the face, through all the doses (in unlimited growth, the precursor's) of the last cycle, or of most of the last ones where they swing. One usually is after some dose, so a real film may be impure. Growth doesn't count as self-limited where a longer dose of the precursor, or of a co-reactant with Al or Zn, was found to raise the deposit steeply, to several layers. All four functionals put every checked deposition from a halide, a carbonyl or RuO4 too far uphill, by about half of its enthalpy's mean size, so a lack of growth, or etching, may be false even where they agree. This model missed our pass mark against published processes (70% of each outcome right, and temperatures within 50 K, better than guessing their median and 75% in order). So did an earlier version, whose cases guided its changes. It ran at its own doses, on flat faces, and is fitted to no case, but wasn't built blind to any. Growth counted, self-limited or not, at any temperature that the paper tried, unless one foreign solid stayed favoured. The figures are rev-vdW-DF2's. Its new cases are too few for a pass. Of 6 processes that grew the metal, it grew it in 3, but all of those are just old cases with one more dose. In 6 that grew an oxide or a nitride, it grew no metal, but nothing else either. For 7 precursors, its temperatures of decomposition were a mean 219 K from the published ones (42% of the absolute temperature; +162 K with its sign), or 120 K (23%; +40 K) if their carbon can become graphite, against 85 K for guessing their median. Many of the published ones are only upper bounds, and one is disputed. On the old cases, which are no test of the changes, it grew the metal in 19 of the 24 that did (RPBE in 4, and rev-vdW-DF2 in 2 if every adsorbate crowds every other), and wrongly in 3 of the 11 that didn't. It was off by 78 K (16%; +58 K) in 18 lowest reported temperatures of growth, against 47 K for guessing, and by 267 K (50%; +255 K) in 8 of decomposition, or 126 K (24%; +37 K) with graphite, against 86 K. Temperatures outside 50 to 650 °C count as those ends, and without graphite 9 of the 15 precursors didn't decompose below 650 °C. Most of the processes that grew the metal burn the ligands of Ru, Rh or Ir, and none confirms the model's growth from a chloride, or of a silicide or an aluminide. The model also missed our pass mark on published processes for Co, Cu, Ni, Pt, W and four nitrides, with no silicide or aluminide among them. They were listed beforehand, but the model was then changed after runs on closely related cycles, and a few weren't calculated. In rev-vdW-DF2 it grew the metal in 13 of 15 that did (7 if every adsorbate crowds every other, and 4 in RPBE), though two of those were only a Cu precursor's own decomposition. The count stayed at 13 until more of nitrogen's steps were added, which made it 14, but that came after these results had been seen, so the gain is no test. It grew the metal in just 2 of 12 more that had been set aside as poorer tests. It grew a conducting nitride in 2 of 10 that did, and only from 450 °C. Of 28 that gave an oxide, another nitride or nothing, it wrongly grew the conductor in 11 (4 with that crowding), and nothing in 14. With O₂ or O₃ as the only co-reactant, all 12 processes of Co, Cu, Ni and W really gave oxides, but it gave the metal in 7. It was off by a mean 122 K (23% of the absolute temperature; +89 K with its sign) in 11 lowest reported temperatures of growth, most of all on the nitrides, against 79 K for guessing their median. In 11 temperatures of decomposition, many only bounds and none on Cu or Ni, it was off by 264 K (51%; +264 K), or 135 K (26%; +84 K) with graphite, against 66 K. Those figures count as 650 °C the 2 that didn't grow below that, and the 7 that didn't decompose (1 with graphite)."], "members": [{"member": "CoSi(100)", "note": "Any metal from the precursor by itself grows at this compound face's rates, though it would soon cover the face, so such growth may be false. The precursor's carbon has no sink in the model's main runs, so any that stays shuts the face, and limits the growth by assumption. A lack of deposition by the precursor alone, or a window's upper end, is therefore no sign that it's stable. In the other limit, if its carbon can also become graphite with no barrier, which may be too easy, the precursor alone first goes on depositing at 425 °C in rev-vdW-DF2. Only bare C atoms and chains become graphite, so any other fragments can jam the face, and delay that by over 100 K.", "rev-vdW-DF2": 0.0, "r²SCAN+rVV10": 0.0, "optB88-vdW": 0.0, "RPBE": 0.0}, {"member": "CoSi₂(110)", "note": "As the precursor lands, a ligand already lets go of much of its hold on the metal, so its binding includes that, and its first barriers aren't those of the whole molecule. Whether a search finds such a form is partly chance, and can make similar precursors' binding differ by over 2 eV. The precursor's carbon has no sink in the model's main runs, so any that stays shuts the face, and limits the growth by assumption. A lack of deposition by the precursor alone, or a window's upper end, is therefore no sign that it's stable. In the other limit, if its carbon can also become graphite with no barrier, which may be too easy, the precursor alone first goes on depositing at 450 °C in rev-vdW-DF2. Only bare C atoms and chains become graphite, so any other fragments can jam the face, and delay that by over 100 K.", "rev-vdW-DF2": 0.0, "r²SCAN+rVV10": 0.0, "optB88-vdW": 0.0, "RPBE": 0.0}, {"member": "CoSi₂(111)", "note": "Any metal from the precursor by itself grows at this compound face's rates, though it would soon cover the face, so such growth may be false. The precursor's carbon has no sink in the model's main runs, so any that stays shuts the face, and limits the growth by assumption. A lack of deposition by the precursor alone, or a window's upper end, is therefore no sign that it's stable. In the other limit, if its carbon can also become graphite with no barrier, which may be too easy, the precursor alone first goes on depositing at 375 °C in rev-vdW-DF2. Only bare C atoms and chains become graphite, so any other fragments can jam the face, and delay that by over 100 K.", "rev-vdW-DF2": 0.0, "r²SCAN+rVV10": 0.0, "optB88-vdW": 0.0, "RPBE": 0.0}], "agreement": {"margin": 25.0, "all methods but RPBE": {"on_each_member's_sign": {"agree": 0, "disagree": 0, "too_close_to_tell": 3}, "on_each_pair's_order": {"agree": 0, "disagree": 0, "too_close_to_tell": 3}}, "all methods": {"on_each_member's_sign": {"agree": 0, "disagree": 0, "too_close_to_tell": 3}, "on_each_pair's_order": {"agree": 0, "disagree": 0, "too_close_to_tell": 3}}, "r²SCAN+rVV10 against rev-vdW-DF2": {"on_each_member's_sign": {"agree": 0, "disagree": 0, "too_close_to_tell": 3}, "on_each_pair's_order": {"agree": 0, "disagree": 0, "too_close_to_tell": 3}, "mean_difference": 0.0, "mean_absolute_difference_as_percent_of_the_mean_size": null, "mean_absolute_difference_in_changes_between_members_as_percent_of_their_mean_size": null}, "optB88-vdW against rev-vdW-DF2": {"on_each_member's_sign": {"agree": 0, "disagree": 0, "too_close_to_tell": 3}, "on_each_pair's_order": {"agree": 0, "disagree": 0, "too_close_to_tell": 3}, "mean_difference": 0.0, "mean_absolute_difference_as_percent_of_the_mean_size": null, "mean_absolute_difference_in_changes_between_members_as_percent_of_their_mean_size": null}, "RPBE against rev-vdW-DF2": {"on_each_member's_sign": {"agree": 0, "disagree": 0, "too_close_to_tell": 3}, "on_each_pair's_order": {"agree": 0, "disagree": 0, "too_close_to_tell": 3}, "mean_difference": 0.0, "mean_absolute_difference_as_percent_of_the_mean_size": null, "mean_absolute_difference_in_changes_between_members_as_percent_of_their_mean_size": null}}}]}